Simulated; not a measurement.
{"formula": "Fr2AgCuF6", "space_group": "I4/mmm", "property": "Bader charges", "method": {"name": "r²SCAN, with Bader's analysis of the density", "program": "our DFT code", "known_error": "In our tests on over 100 crystals, our DFT code's and VASP's mean charges of an element differed by 0.01 e in the median, and by about 0.3 e at most, in perchlorates, where our DFT code's match a calculation with all the electrons."}, "notes": ["A Bader charge is not an oxidation state: in a salt it's usually smaller, and in an alloy it also counts how the atoms share the space.", "Our own script averages the atoms' charges, and gives any maximum of the density on a bond between two like atoms of a non-metal or metalloid to those atoms.", "The values leave out spin–orbit coupling.", "The remaining notes are on the crystal's structure and ground state.", "Nearly all the compounds of Fr from which the hull is built are copies of like elements' compounds, so a missing competing phase is likelier than usual.", "r²SCAN can choose the wrong magnetic order, or give one to a crystal that really has none."], "caution": "The crystal's structure or ground state is in some doubt; see the notes after the results.", "values": {"mean_charges_e": {"Fr": 0.95, "Ag": 0.91, "Cu": 1.66, "F": -0.74}, "mean_basin_volumes_Å3": {"Fr": 32.7, "Ag": 18.2, "Cu": 7.5, "F": 13.2}}, "structure": {"cell": {"a": 6.299, "c": 8.596}, "sites": [["Fr", "4d", 0, 0.5, 0.25], ["Ag", "2a", 0, 0, 0], ["Cu", "2b", 0, 0, 0.5], ["F", "4e", 0, 0, 0.2715], ["F", "8h", 0.2832, 0.2832, 0]], "relaxed_in": "r²SCAN", "starting_structure": "a guess, made by putting other elements into another crystal's structure, with its cell estimated from like compounds, by learned potentials and a fit to DFT's volumes"}, "ground_state": {"method": "r²SCAN", "program": "our DFT code", "energy_above_hull_meV_per_atom": 0, "magnetic_order": "antiferromagnetic"}, "notes_on_the_results": {"notes": ["The remaining notes are on the crystal's structure and ground state.", "Without a U, the gap in r²SCAN of a compound with moments on an open d shell can be several times too narrow."]}, "run_times": {"this_property": ["Our DFT code, r²SCAN single point with Bader charges (20 atoms, 256 k-points, spin-polarised): 37 s on 16 vCPUs (Intel Xeon)."]}}